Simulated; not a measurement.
{"subject": "a clean grain boundary", "material": "MoSi2 (C11b)", "boundary": "(113)[1-10] symmetric tilt boundary", "method": "Plane-wave PAW DFT in our DFT code, at 0 K, without vibrations or spin–orbit coupling. The cell is a periodic bicrystal of 84 atoms, with two equivalent boundaries about 12 Å apart. r²SCAN relaxed its atoms (to 0.01 eV/Å, from a shaken start in place of the program's test for saddles) and its third vector, with the other two held at r²SCAN's bulk lattice. The boundary's energy is the bicrystal's excess over the perfect crystal, on the same k-points in the plane. The work of separation is the energy to part one boundary into two faces in the same repeat, so it has no plastic work and no larger reconstruction. The faces are as the cut leaves them, and may keep part of the boundary. r²SCAN relaxed the faces on a coarser mesh, and their energy is on the bicrystal's. The values in PBEsol and RPBE are single points on r²SCAN's structures, scaled evenly to each method's own bulk volume. The bicrystal's mesh has 78 k-points, a Gaussian smearing of 0.15 eV is extrapolated to none, and the smooth cutoff's middle is 450 eV in r²SCAN, 450 eV in PBEsol and 450 eV in RPBE. The search for lower electronic states was on for these energies.", "search": "Potentials only proposed the structures. 1,145 trials, many with annealing, varied the grains' slide and the boundary's number of atoms, in repeats of up to 2 coincidence cells, at the crystal's own composition. Most ran on the learned potential NEP89, and the learned potential PET-MAD ranked the best. The first two searches, which were independent, ended on the same energy. r²SCAN relaxed 4 candidates, and this is the lowest that ended soundly, or the simplest within 0.003 J/m² plus 0.7% of it. The cut is the weakest that the potential found among 69 flat and wavy ones, with the two weakest compared in r²SCAN.", "lab_check": "Our energies of conducting compounds' boundaries have no lab check, as we found no usable measurement.", "our_tests": "These are of samples from all our crystals. Of 62 boundaries searched again, about three times as long and from other seeds, 4 fell by 3 to 5% in energy and no other by over 1%. In 30, grains 1.7 times as thick changed the energy by 1.3% on average (at most 6.5%), and the excess volume by 0.03 Å (10% of its mean). Relaxing 13 again, with no symmetry and the program's own tolerances and test for saddles, left 12 within 0.5%, while one grain of the other transformed. On six, VASP's r²SCAN was within 3% of our DFT code's in the work of separation, and in the energy within 4%, or 0.003 J/m² for a twin of 0.02.", "doubts": ["Its work of separation is an upper bound, as a larger repeat or a further search may find a weaker cut."], "geometry": {"relation": "The upper grain is the lower one turned by 180° about the boundary's normal.", "disorientation_deg": 82, "lower_grain's_directions": {"x": "[1-10]", "y": "[33-2]"}, "r²SCAN_lattice_constants_A": [3.202, 3.202, 7.818], "in_series": ["symmetric tilt about [1-10], at 98° (the tilt angle, which is 0° on (001))", "twins by 180° about the boundary's normal"]}, "boundary_energy_J_m2": {"r²SCAN": 2.186, "PBEsol": 2.167, "RPBE": 1.95}, "work_of_separation_J_m2": {"r²SCAN": 3.18, "PBEsol": 3.6, "RPBE": 2.72}, "agreement": "The methods agree on the sign of the boundary's energy, and span 11% of r²SCAN's value. The methods agree on the sign of the work of separation, and span 28% of r²SCAN's value.", "r²SCAN_form": {"about": "A bond joins unlike atoms within 3.28 Å, so any between like atoms go uncounted. An atom is disturbed if its nearest shells, of twelve or more atoms, lie, as a root mean square, over a tenth of the shortest bond from their places in either grain. A hole's radius is the distance from its middle to the nearest nucleus. Counts are for one boundary.", "excess_volume_A3_per_A2": 0.45, "repeat_in_coincidence_cells": 1, "repeat's_area_A2": 46.9, "the_boundary's_plane_is": "a mirror", "disturbed_atoms_per_nm2": 32.0, "net_bonds_missing_per_nm2": 12.8, "bonds_cut_in_separation_per_nm2": 21.3, "shortest_distances_A": {"bicrystal": {"Mo–Mo": 2.48, "Mo–Si": 2.49, "Si–Si": 2.32}, "bulk": {"Mo–Mo": 3.2, "Mo–Si": 2.6, "Si–Si": 2.58}}, "roomiest_hole's_radius_A": {"bicrystal": 2.15, "bulk": 1.73}}, "r²SCAN_sites": {"about": "The 11 most disturbed of the boundary's unlike sites, and then the bulk's.", "columns": ["element", "height_over_the_boundary_A", "in_each_repeat", "bonds", "shortest_bond_A", "mean_bond_A", "voronoi_volume_A3", "bader_charge_e"], "rows": [["Si", 0.0, 1, 6, 2.69, 2.74, 16.6, -0.13], ["Si", 0.0, 1, 4, 2.72, 2.75, 16.8, -0.07], ["Mo", 0.0, 1, 10, 2.64, 2.72, 15.7, 0.43], ["Mo", 1.24, 2, 8, 2.49, 2.6, 13.8, 0.17], ["Si", 1.16, 2, 4, 2.52, 2.63, 14.1, -0.16], ["Si", 1.17, 2, 4, 2.54, 2.58, 13.8, -0.2], ["Si", 1.99, 2, 4, 2.56, 2.58, 14.4, -0.15], ["Mo", 1.96, 2, 9, 2.52, 2.6, 14.3, 0.16], ["Si", 1.78, 2, 5, 2.52, 2.65, 15.2, -0.12], ["Mo", 2.72, 2, 10, 2.57, 2.65, 13.8, 0.24], ["Si", 2.74, 2, 5, 2.6, 2.64, 13.6, -0.09], ["Mo", "bulk", null, 10, 2.6, 2.61, 13.3, 0.16], ["Si", "bulk", null, 5, 2.6, 2.61, 13.4, -0.08]]}, "r²SCAN_other_forms": [{"repeat_in_coincidence_cells": 1, "boundary_energy_J_m2": 2.303, "excess_volume_A3_per_A2": 0.29}, {"repeat_in_coincidence_cells": 1, "boundary_energy_J_m2": 2.386, "excess_volume_A3_per_A2": 0.39}], "r²SCAN_structure": {"about": "The relaxed bicrystal, in Cartesian Å. One boundary lies at z = 12.42, and the other at about 0.", "cell": [[4.528, 0.0, 0.0], [2.264, 10.356, 0.0], [0.0, 0.0, 24.835]], "atoms": ["Si 2.26 6.65 0.00", "Si 4.53 3.40 0.00", "Mo 2.26 0.07 0.00", "Si 2.26 9.47 1.16", "Si 2.26 2.43 1.17", "Mo 4.53 5.89 1.24", "Si 4.53 8.35 1.78", "Mo 4.53 1.51 1.96", "Si 2.26 4.95 1.99", "Mo 2.26 7.43 2.72", "Si 2.26 0.49 2.74", "Si 4.53 3.93 2.82", "Si 2.26 9.86 3.66", "Mo 2.26 2.94 3.67", "Si 4.53 6.44 3.67", "Mo 4.53 8.88 4.47", "Si 4.53 1.97 4.48", "Si 2.26 5.40 4.50", "Si 2.26 7.90 5.32", "Si 2.26 0.98 5.38", "Mo 4.53 4.44 5.38", "Si 2.26 3.46 6.21", "Si 4.53 6.90 6.21", "Mo 0.00 0.00 6.21", "Mo 2.26 5.92 7.04", "Si 4.53 9.38 7.04", "Si 4.53 2.45 7.10", "Si 4.53 4.95 7.92", "Si 2.26 8.39 7.94", "Mo 2.26 1.48 7.95", "Si 2.26 3.92 8.75", "Mo 4.53 7.42 8.75", "Si 4.53 0.49 8.76", "Si 2.26 6.42 9.60", "Si 4.53 9.87 9.68", "Mo 4.53 2.92 9.70", "Si 4.53 5.41 10.42", "Mo 2.26 8.85 10.46", "Si 2.26 2.01 10.64", "Mo 2.26 4.47 11.18", "Si 4.53 7.92 11.25", "Si 4.53 0.89 11.26", "Si 4.53 3.70 12.42", "Si 2.26 6.95 12.42", "Mo 4.53 10.29 12.42", "Si 4.53 0.89 13.58", "Si 4.53 7.92 13.59", "Mo 2.26 4.47 13.66", "Si 2.26 2.01 14.20", "Mo 2.26 8.85 14.38", "Si 4.53 5.41 14.41", "Mo 4.53 2.92 15.14", "Si 4.53 9.87 15.16", "Si 2.26 6.42 15.24", "Si 4.53 0.49 16.07", "Mo 4.53 7.42 16.08", "Si 2.26 3.92 16.09", "Mo 2.26 1.48 16.89", "Si 2.26 8.39 16.90", "Si 4.53 4.95 16.92", "Si 4.53 2.45 17.74", "Si 4.53 9.38 17.80", "Mo 2.26 5.92 17.80", "Si 2.26 3.46 18.63", "Mo 0.00 0.00 18.63", "Si 4.53 6.90 18.63", "Mo 4.53 4.44 19.45", "Si 2.26 0.98 19.46", "Si 2.26 7.90 19.52", "Si 2.26 5.40 20.33", "Si 4.53 1.97 20.35", "Mo 4.53 8.88 20.37", "Si 4.53 6.44 21.17", "Mo 2.26 2.94 21.17", "Si 2.26 9.86 21.18", "Si 4.53 3.93 22.02", "Si 2.26 0.49 22.09", "Mo 2.26 7.43 22.12", "Si 2.26 4.95 22.84", "Mo 4.53 1.51 22.88", "Si 4.53 8.35 23.05", "Mo 4.53 5.89 23.59", "Si 2.26 2.43 23.66", "Si 2.26 9.47 23.68"]}, "run_times": ["search for the boundary's low forms, on the learned potential NEP89 (in LAMMPS) and the learned potential PET-MAD, 2 runs: 870 to 1,011 s each on 16 vCPUs (AMD EPYC).", "r²SCAN relaxation of the bulk, in our DFT code (3 atoms): 138 s on 16 vCPUs (AMD EPYC).", "r²SCAN relaxation of one form of the boundary, with single points of it and of the perfect crystal, in our DFT code, 3 runs (84 to 90 atoms): 216 to 384 s each on 16 vCPUs (AMD EPYC).", "r²SCAN relaxation of one form of the boundary, with single points of it and of the perfect crystal, in our DFT code (162 atoms): 378 s on 32 vCPUs (AMD EPYC).", "r²SCAN single points of the bicrystal and the perfect crystal, in our DFT code, 3 runs (84 to 90 atoms): 777 to 837 s each on 16 vCPUs (AMD EPYC).", "search for the weakest cut, on the learned potential PET-MAD (84 atoms): 59 s on 16 vCPUs (Intel Xeon).", "r²SCAN relaxation and single point of the cleaved cell, in our DFT code, 2 runs (84 atoms): 1,062 to 1,597 s each on 16 vCPUs (AMD EPYC).", "PBEsol relaxation of the bulk, in our DFT code (3 atoms): 99 s on 16 vCPUs (AMD EPYC).", "PBEsol single points of the bicrystal and the perfect crystal, in our DFT code (84 atoms): 173 s on 16 vCPUs (AMD EPYC).", "PBEsol single point of the cleaved cell, in our DFT code (84 atoms): 360 s on 16 vCPUs (AMD EPYC).", "RPBE relaxation of the bulk, in our DFT code (3 atoms): 151 s on 16 vCPUs (AMD EPYC).", "RPBE single points of the bicrystal and the perfect crystal, in our DFT code (84 atoms): 227 s on 16 vCPUs (AMD EPYC).", "RPBE single point of the cleaved cell, in our DFT code (84 atoms): 381 s on 16 vCPUs (AMD EPYC)."]}